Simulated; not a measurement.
{"formula": "K2HfGe2O7", "space_group": "C2/c", "property": "Bader charges", "method": {"name": "r²SCAN, with Bader's analysis of the density", "program": "our DFT code", "known_error": "In our tests on over 100 crystals, our DFT code's and VASP's mean charges of an element differed by 0.01 e in the median, and by about 0.3 e at most, in perchlorates, where our DFT code's match a calculation with all the electrons."}, "notes": ["A Bader charge is not an oxidation state: in a salt it's usually smaller, and in an alloy it also counts how the atoms share the space.", "Our own script averages the atoms' charges, and gives any maximum of the density on a bond between two like atoms of a non-metal or metalloid to those atoms.", "The values leave out spin–orbit coupling.", "The remaining notes are on the crystal's structure and ground state.", "The gap in r²SCAN is typically 20 to 30% too narrow, by our tests."], "values": {"mean_charges_e": {"K": 0.86, "Hf": 2.79, "Ge": 2.47, "O": -1.35}, "mean_basin_volumes_Å3": {"K": 18.6, "Hf": 10.0, "Ge": 7.8, "O": 15.6}}, "structure": {"cell": {"a": 9.946, "b": 5.542, "c": 12.942, "beta": 105.25}, "sites": [["K", "8f", 0.1506, 0.2083, 0.68], ["Hf", "4c", 0.25, 0.25, 0], ["Ge", "8f", 0.0363, 0.2812, 0.3787], ["O", "4e", 0, 0.1408, 0.25], ["O", "8f", 0.1221, 0.4471, 0.8725], ["O", "8f", 0.1277, 0.3404, 0.1019], ["O", "8f", 0.1322, 0.0588, 0.459]], "relaxed_in": "r²SCAN", "starting_structure": "a guess, made by putting other elements into another crystal's structure, and relaxing or resizing it with learned potentials"}, "ground_state": {"method": "r²SCAN", "program": "our DFT code", "energy_above_hull_meV_per_atom": 0, "magnetic_order": "none"}, "run_times": {"this_property": ["Our DFT code, r²SCAN single point with Bader charges (24 atoms, 120 k-points): 9 s on 16 vCPUs (AMD EPYC)."]}}